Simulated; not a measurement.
{"material": "C2 Ni₅Ge₃(001) on P6₃/mmc WS₂(0001)", "family": "metals on semiconductors and insulators", "design": {"substrate": "WS2", "film": "Ni5Ge3", "fit": 1}, "method": "One abrupt interface between two stoichiometric slabs in vacuum, at 0 K, with the film strained to the substrate. Indices are on the axes of each space group's standard setting. Each crystal was relaxed beforehand in r²SCAN+rVV10 in VASP. The learned potential PET-MAD ranked its faces and endings, and with D3 chose the arrangement, and but for magnetic metals and some other magnets set the film's thinning and inner displacements and each slab's far face, which DFT holds as they are. r²SCAN+rVV10 in our DFT code (PAW, 480 eV, dipole correction) relaxed up to 6 Å on each side of the interface, and the same atoms of each slab alone, for up to three pairs of endings. The values are those of the pair with the highest work of separation less the cost of its two cuts, which is the potential's less what the bare slabs gain in DFT. Band edges are those of the unstrained bulk crystals in HSE06, plus any spin–orbit shift from r²SCAN in VASP, lined up by the atoms' potentials in each slab's middle, and followed to the interface along any field there.", "check_against_measurements": {"summary": "The barriers were compared with published measurements on 249 pairs, whatever face was measured and with a pair's two barriers related by its measured gap, and were 0.45 eV off for electrons and 0.53 for holes (root mean square), with the largest misses on wide gaps. Their differences between two substrates under one metal beat predicting none, though for electrons only narrowly without the gaps of over 5 eV, but those between two metals on one substrate didn't: they were 0.44 eV off against 0.38, though 70% of those measured at 0.2 eV or more had the right sign. The works were compared with those of 62 pairs, mostly from liquid drops on ceramics or glass and then raised by 28% (the median by which the solid metals' calculated surface energies exceed their liquids' measured surface tensions), and were 0.76 J/m² too high on average, most of all on nitrides, SiC and diamond, and their differences were worse than predicting none (1.04 against 0.54 J/m²). The dipole is unchecked. Where two metals' barriers were calculated to differ by 0.65 eV or more, the measured difference was typically a third of that, so a ranking of metals is the calculation's, and may not hold in real contacts. The 25 electron barriers that were calculated at 0.6 eV or less, with 1.5 eV or more for holes, were 0.5 eV too low on average. About a fifth of the library was added after this comparison: most of its magnets, ordered alloys and semimetals, every crystal of over 24 atoms, and those with Pr, Nd or a noble gas. Eleven electron barriers with those metals, seven of them Cr's, were then 0.77 eV off, or 0.43 without Cr on BN, which was 2.2 eV too low. Three more were stopped unfinished.", "properties": {"electron barrier": {"bar": "missed, with an error in a change of substrate of 0.63 eV, against a bar of 0.40 and 1.31 for predicting no change", "least_change_taken_as_resolved": "0.65 eV"}, "hole barrier": {"bar": "missed, with an error in a change of substrate of 0.80 eV, against a bar of 0.40 and 1.71 for predicting no change", "least_change_taken_as_resolved": "0.8 eV"}}, "failed": {"a barrier's change between two metals on one substrate": "an error of 0.44 eV, against a bar of 0.40 and 0.38 for predicting no change", "work of separation": "an error in a change of 1.04 J/m², against a bar of 0.45 and 0.54 for predicting no change"}}, "known_limit": "Against measurements of liquid metals on crystals with a gap, this method's works of separation did worse than predicting no change. They are those of ideal, clean faces, and can be many times the measured ones, above all on diamond, SiC and nitrides.", "warnings": ["Nothing tests how far the two crystals would react in time, or whether this interface could be grown. Other faces, endings or oxygen contents can give very different values."], "substrate": {"formula": "WS2", "space_group": "P6_3/mmc", "lattice_lengths_A": [3.167, 3.167, 12.419], "face": "(0001)", "cells_in_the_ending": 1, "outer_planes_before_relaxing": "S, W at 1.6 Å", "on_the_relaxed_bare_face": "each element's outermost atom lies at a depth of 0.0 Å for S and 1.6 Å for W", "hse06_gap_eV": 1.5, "r2scan_rvv10_gap_without_spin_orbit_coupling_eV": 1.11, "spin_orbit_coupling_included": true, "bare_ionisation_energy_eV": 5.46, "bare_electron_affinity_eV": 3.95}, "film": {"formula": "Ni5Ge3", "space_group": "C2", "lattice_lengths_A": [10.693, 6.659, 6.286], "face": "(001)", "cells_in_the_ending": 1, "outer_planes_before_relaxing": "Ni, NiGe at 0.4 Å, NiGe at 0.9 Å, Ni at 1.3 Å", "on_the_relaxed_bare_face": "each element's outermost atom lies at a depth of 0.0 Å for Ni and 0.3 Å for Ge", "note": "The lattice lengths are the unstrained crystal's, and the bare levels the strained film's.", "bare_work_function_eV": 4.73}, "fit": "1 cell of Ni₅Ge₃(001) on 4 of WS₂(0001), with [110] along [11-20], in 34.8 Å² and 96 atoms; the film is strained by +2.6% and −4.9% in the plane and +1.4% along its normal", "values": {"electron_barrier_eV": 0.67, "hole_barrier_eV": 0.83, "work_of_separation_J_per_m2": 0.94, "shortest_distance_across_A": 2.18, "interface_dipole_eV": 0.11}, "standard_errors": {"work_of_separation_J_per_m2": 0.01}, "definitions": {"electron_barrier_eV": "The substrate's conduction edge less the Fermi level.", "hole_barrier_eV": "The Fermi level less the substrate's valence edge.", "work_of_separation_J_per_m2": "The energy to part the interface into two relaxed slabs, with the film still strained.", "shortest_distance_across_A": "The shortest distance between an atom of the substrate and one of the film.", "interface_dipole_eV": "How far joining raises the film's levels against the substrate's, from where a common vacuum level puts them.", "standard_errors": "Rough allowances for tied endings, a field in a slab, charge in r²SCAN's bands or a semimetal's gap on the k-mesh. They aren't statistical, and leave out the method's own error."}, "search": ["the learned potential PET-MAD, with D3's dispersion, relaxed 48 placings of 3 pairs of endings, and has a work of separation of 1.27 J/m² for this one", "WS₂ ends, before relaxing and in one cell of its face, in S, W at 1.6 Å", "Ni₅Ge₃ ends, before relaxing and in one cell of its face, in Ni, NiGe at 0.4 Å, NiGe at 0.9 Å, Ni at 1.3 Å", "Ni₅Ge₃ is chiral, and the search may have laid it in either hand"], "other_endings": ["in the same DFT with Ni₅Ge₃ ending in Ni, NiGe at 0.4 Å, NiGe at 0.9 Å, Ni at 1.2 Å, which ranks 0.01 J/m² behind: electron barrier 0.67 eV, hole barrier 0.83 eV, dipole +0.11 eV and work of separation 0.93 J/m², with a bare work function of 4.73 eV for Ni₅Ge₃ and Ni–S nearest across (its joined cell's furthest atom, of Ni, moved 0.64 Å)", "in the same DFT with Ni₅Ge₃ ending in Ge, Ni at 0.5 Å, NiGe at 1.0 Å, NiGe at 1.5 Å, which ranks 0.53 J/m² behind: electron barrier 0.75 eV, hole barrier 0.75 eV, dipole +0.22 eV and work of separation 0.40 J/m², with a bare work function of 4.93 eV for Ni₅Ge₃ and Ni–S nearest across (its joined cell's furthest atom, of S, moved 1.88 Å; less sure, for a rearranged joined cell)", "another pair of endings ties with the first, in this ranking or in the potential's alone, so its values could have come first"], "bonding": "shortest distance across 2.18 Å (Ni–S, the film's atom first); contacts within 1.17 times their covalent radii and 0.7 Å of both atoms' shortest: Ni–S 8.6 per nm² at 2.18–2.27 Å", "structure": {"cell_A": [[6.335, 0.0, 0.0], [-3.167, 5.486, 0.0], [0.0, 0.0, 53.76]], "symbols": "S W S S W S S W S S W S S W S S W S S W S S W S S W S S W S S W S S W S S W S S W S S W S S W S Ge Ni Ni Ge Ni Ge Ni Ni Ge Ni Ni Ge Ni Ge Ni Ni Ge Ni Ni Ge Ni Ge Ni Ni Ge Ni Ni Ge Ni Ge Ni Ni Ge Ni Ni Ge Ni Ge Ni Ni Ge Ni Ni Ge Ni Ge Ni Ni", "substrate_atoms": 48, "positions_from_the_learned_potential_A": [[1.58, 0.91, 7.31], [-0.0, 1.83, 8.87], [1.58, 0.91, 10.44], [-0.0, 1.83, 13.49], [1.58, 0.91, 15.05], [-0.0, 1.83, 16.61], [1.58, 0.91, 19.7], [-0.0, 1.83, 21.26], [1.58, 0.91, 22.82], [-0.02, 1.85, 25.89], [1.57, 0.93, 27.44], [-0.01, 1.89, 29.0], [0.0, 3.66, 7.31], [-1.58, 4.57, 8.87], [0.0, 3.66, 10.44], [-1.58, 4.57, 13.49], [-0.0, 3.66, 15.05], [-1.58, 4.57, 16.61], [-0.0, 3.66, 19.7], [-1.58, 4.57, 21.26], [-0.0, 3.66, 22.82], [-1.6, 4.58, 25.87], [0.0, 3.7, 27.43], [-1.59, 4.59, 28.96], [4.75, 0.91, 7.31], [3.17, 1.83, 8.87], [4.75, 0.91, 10.44], [3.17, 1.83, 13.49], [4.75, 0.91, 15.05], [3.17, 1.83, 16.61], [4.75, 0.91, 19.7], [3.17, 1.83, 21.26], [4.75, 0.91, 22.82], [3.17, 1.84, 25.89], [4.74, 0.93, 27.48], [3.12, 1.81, 29.06], [3.17, 3.66, 7.31], [1.58, 4.57, 8.87], [3.17, 3.66, 10.44], [1.58, 4.57, 13.49], [3.17, 3.66, 15.05], [1.58, 4.57, 16.61], [3.17, 3.66, 19.7], [1.58, 4.57, 21.26], [3.17, 3.66, 22.82], [1.59, 4.6, 25.89], [3.16, 3.65, 27.45], [1.61, 4.57, 29.05], [2.33, 0.07, 46.45], [3.6, 4.28, 45.93], [0.36, 1.27, 45.51], [1.71, 3.08, 45.49], [1.39, 5.39, 45.46], [4.5, 2.18, 45.63], [-0.48, 3.84, 44.77], [2.7, 1.11, 44.3], [-2.48, 5.2, 43.83], [0.96, 2.57, 43.19], [5.12, 1.37, 43.35], [0.72, 4.91, 42.93], [-1.21, 3.66, 42.34], [3.12, 2.45, 42.34], [1.85, 0.58, 41.98], [2.8, 4.78, 41.76], [-0.15, 1.84, 41.17], [4.07, 0.46, 40.61], [3.99, 2.96, 40.28], [-1.12, 4.83, 40.03], [1.96, 1.68, 39.81], [1.87, 4.02, 39.58], [-0.07, 0.41, 39.29], [-0.13, 2.92, 39.0], [4.07, 1.51, 38.43], [-2.09, 4.06, 37.87], [2.03, 2.85, 37.57], [1.02, 0.85, 37.27], [2.12, 5.25, 37.05], [0.06, 4.17, 36.85], [-0.95, 2.17, 36.59], [3.17, 0.97, 36.25], [3.35, 3.44, 35.7], [1.2, 2.22, 35.23], [1.0, 4.7, 34.72], [5.57, 0.97, 34.63], [-0.96, 3.26, 34.26], [2.01, 0.15, 34.31], [3.28, 1.96, 33.77], [3.28, 4.5, 33.54], [1.29, 3.1, 33.01], [4.91, 0.71, 32.4], [-0.31, 4.8, 32.28], [4.48, 2.99, 31.92], [2.72, 1.66, 31.26], [0.79, 0.23, 31.56], [2.19, 4.19, 31.16], [0.25, 2.41, 31.11]], "relaxed_positions_A": [[1.58, 0.91, 7.31], [-0.0, 1.83, 8.87], [1.58, 0.91, 10.44], [0.0, 1.83, 13.49], [1.58, 0.91, 15.05], [0.0, 1.83, 16.61], [1.58, 0.91, 19.7], [0.0, 1.83, 21.26], [1.58, 0.91, 22.82], [-0.02, 1.86, 25.9], [1.57, 0.93, 27.44], [0.0, 1.9, 29.01], [0.0, 3.66, 7.31], [-1.58, 4.57, 8.87], [0.0, 3.66, 10.44], [-1.58, 4.57, 13.49], [0.0, 3.66, 15.05], [-1.58, 4.57, 16.61], [0.0, 3.66, 19.7], [-1.58, 4.57, 21.26], [0.0, 3.66, 22.82], [-1.58, 4.58, 25.87], [0.02, 3.7, 27.44], [-1.58, 4.59, 28.97], [4.75, 0.91, 7.31], [3.17, 1.83, 8.87], [4.75, 0.91, 10.44], [3.17, 1.83, 13.49], [4.75, 0.91, 15.05], [3.17, 1.83, 16.61], [4.75, 0.91, 19.7], [3.17, 1.83, 21.26], [4.75, 0.91, 22.82], [3.17, 1.82, 25.9], [4.75, 0.93, 27.49], [3.12, 1.81, 29.07], [3.17, 3.66, 7.31], [1.58, 4.57, 8.87], [3.17, 3.66, 10.44], [1.58, 4.57, 13.49], [3.17, 3.66, 15.05], [1.58, 4.57, 16.61], [3.17, 3.66, 19.7], [1.58, 4.57, 21.26], [3.17, 3.66, 22.82], [1.61, 4.6, 25.9], [3.18, 3.65, 27.45], [1.64, 4.56, 29.06], [2.35, 0.06, 46.49], [3.62, 4.27, 45.98], [0.37, 1.26, 45.55], [1.73, 3.07, 45.54], [1.41, 5.38, 45.51], [4.52, 2.17, 45.67], [-0.46, 3.83, 44.82], [2.71, 1.1, 44.35], [-2.47, 5.19, 43.88], [0.97, 2.56, 43.24], [5.13, 1.36, 43.4], [0.74, 4.9, 42.97], [-1.2, 3.65, 42.39], [3.14, 2.44, 42.39], [1.87, 0.57, 42.02], [2.82, 4.77, 41.8], [-0.13, 1.83, 41.21], [4.08, 0.45, 40.66], [4.0, 2.95, 40.32], [-1.1, 4.82, 40.07], [1.97, 1.67, 39.86], [1.89, 4.01, 39.63], [-0.05, 0.4, 39.34], [-0.12, 2.91, 39.05], [4.09, 1.5, 38.48], [-2.07, 4.05, 37.92], [2.05, 2.84, 37.62], [1.04, 0.84, 37.32], [2.14, 5.24, 37.09], [0.07, 4.16, 36.9], [-0.94, 2.16, 36.64], [3.18, 0.96, 36.3], [3.36, 3.41, 35.75], [1.19, 2.17, 35.25], [1.02, 4.65, 34.8], [5.53, 0.96, 34.68], [-0.95, 3.24, 34.24], [2.06, 0.14, 34.31], [3.27, 1.99, 33.8], [3.27, 4.52, 33.62], [1.29, 3.11, 33.04], [4.89, 0.72, 32.46], [-0.3, 4.8, 32.26], [4.45, 3.0, 31.92], [2.67, 1.67, 31.29], [0.76, 0.23, 31.62], [2.14, 4.21, 31.17], [0.23, 2.41, 31.12]], "largest_force_eV_per_A": 0.021}, "run_times": ["structure search with the learned potential PET-MAD and D3 (96 atoms): 306 s on 16 vCPUs (AMD EPYC).", "r²SCAN+rVV10 potentials and edges of a bulk crystal in our DFT code (6 atoms): 7 s on 16 vCPUs (AMD EPYC).", "HSE06 band edges of a bulk crystal in our DFT code (6 atoms): 10 s on 16 vCPUs (AMD EPYC).", "r²SCAN+rVV10 relaxation of a slab in our DFT code, 7 runs (48 to 96 atoms): 33 to 464 s each on 16 vCPUs (AMD EPYC, Intel Xeon).", "r²SCAN+rVV10 single point of a slab in our DFT code, 7 runs (48 to 96 atoms): 36 to 410 s each on 16 vCPUs (AMD EPYC)."]}